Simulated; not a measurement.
{"material": "amorphous Ge₂₁Se₆₄.₈S₁₄.₂", "family": "chalcogenide glasses", "design": {"Ge": 21, "As": 0, "Sb": 0, "Si": 0, "Ga": 0, "chalcogens": {"Se": 82, "S": 18}}, "nominal_atomic_percent": {"Ge": 21, "Se": 64.78, "S": 14.22}, "method": "One small cell of this glass, which a learned potential quenched from the melt. r²SCAN-D3 in the DFT code relaxed the atoms without spin, in a cell whose volume the potential had set, and HSE06 was run on the result. A gap lies between a cell's highest filled and lowest empty levels at Γ. The gap without tail states leaves about four orbitals per hundred atoms out of each band. The formation energy is from the elements' crystals, with no correction. The quench is many orders of magnitude faster than any real melt's, and the glass has no hydrogen or pores, so a deposited film may be denser or lighter. This composition may crystallise or unmix when it is really melted. In tests r²SCAN-D3 lowered the potential's resting cells by 20 to 75 meV/atom, so the potential's structures are approximate.", "check_against_measurements": "None of these values has been checked against measurements.", "atoms_in_the_cell": {"Ge": 17, "S": 12, "Se": 53}, "shows_crystalline_order": false, "formation_energy_ev_per_atom": -0.112, "r2scan_gap_ev": 1.451, "r2scan_gap_without_tail_states_ev": 1.816, "hse06_gap_ev": 2.071, "hse06_gap_without_tail_states_ev": 2.454, "relaxation": {"converged": true, "steps": 23, "energy_change_ev": -2.973, "largest_force_left_ev_per_angstrom": 0.042}, "structure_from_the_learned_potential": {"cubic_cell_side_angstrom": 13.795, "positions_angstrom": {"Ge": [[3.427, 6.867, 10.711], [0.223, 2.472, 3.699], [12.191, 3.285, 11.263], [10.316, 6.022, 11.105], [8.027, 5.369, 6.69], [0.108, 0.784, 10.388], [7.897, 12.186, 8.403], [1.397, 7.64, 6.302], [6.725, 6.669, 11.859], [10.066, 10.197, 8.397], [1.17, 8.292, 2.878], [12.984, 10.945, 10.812], [2.337, 11.405, 1.254], [5.881, 5.507, 8.664], [10.581, 10.383, 4.783], [3.267, 13.488, 11.907], [6.264, 12.972, 11.416]], "S": [[7.212, 7.115, 7.848], [7.169, 0.13, 9.598], [3.708, 5.876, 8.722], [12.566, 11.238, 5.421], [10.077, 12.375, 7.882], [8.019, 10.173, 9.369], [6.252, 4.038, 7.018], [4.414, 11.76, 11.01], [2.346, 1.044, 10.343], [13.146, 3.362, 5.573], [10.042, 3.847, 11.542], [3.849, 9.975, 0.46]], "Se": [[9.938, 12.665, 11.576], [7.831, 1.746, 4.767], [8.648, 8.7, 2.221], [10.882, 8.87, 2.929], [7.994, 11.856, 12.651], [13.487, 7.946, 4.705], [12.847, 2.524, 9.115], [6.36, 6.102, 0.361], [11.821, 9.21, 9.652], [8.993, 12.033, 4.157], [12.912, 3.211, 1.721], [11.664, 11.551, 12.72], [4.547, 11.956, 7.418], [1.294, 10.011, 11.558], [13.64, 5.066, 11.876], [12.867, 1.347, 12.459], [1.284, 7.944, 10.411], [1.027, 6.336, 1.496], [2.484, 3.222, 3.698], [0.537, 5.986, 7.802], [1.547, 13.017, 13.472], [5.221, 8.348, 11.071], [8.823, 7.727, 11.789], [10.811, 6.328, 8.792], [0.21, 0.081, 3.737], [3.186, 2.558, 1.555], [8.591, 0.569, 1.455], [5.439, 11.913, 3.112], [1.767, 9.769, 7.313], [3.434, 8.524, 3.641], [12.315, 13.437, 5.326], [8.543, 5.742, 4.391], [6.669, 12.033, 6.369], [5.462, 2.088, 1.942], [4.023, 6.39, 0.431], [9.112, 2.33, 2.904], [0.339, 10.217, 1.765], [5.716, 11.073, 0.901], [7.442, 7.776, 4.023], [6.742, 4.615, 10.672], [12.77, 5.478, 2.311], [10.087, 12.692, 2.158], [3.352, 6.792, 5.222], [5.724, 2.662, 4.226], [13.383, 12.604, 9.173], [9.92, 4.385, 7.756], [9.867, 8.864, 6.451], [3.187, 12.573, 3.176], [12.131, 6.745, 12.46], [4.099, 9.674, 7.516], [5.187, 0.826, 12.75], [1.221, 4.193, 6.418], [3.261, 5.158, 12.383]]}}, "structure_relaxed_by_dft": {"cubic_cell_side_angstrom": 13.795, "positions_angstrom": {"Ge": [[3.319, 6.842, 10.824], [0.484, 2.785, 3.732], [12.154, 2.734, 10.634], [10.219, 5.534, 10.605], [7.441, 5.522, 6.308], [0.22, 0.303, 10.469], [8.021, 12.251, 8.563], [1.525, 7.888, 6.076], [6.675, 6.135, 11.94], [10.17, 10.302, 8.479], [0.937, 8.299, 2.583], [12.829, 10.514, 11.266], [2.335, 11.533, 1.403], [5.654, 5.464, 8.581], [10.781, 10.684, 4.796], [3.444, 13.619, 12.123], [6.402, 13.048, 11.659]], "S": [[6.913, 7.133, 7.779], [7.286, 0.153, 9.819], [3.497, 5.955, 8.765], [12.837, 11.494, 5.413], [10.216, 12.502, 8.095], [8.167, 10.236, 9.5], [5.786, 4.077, 6.851], [4.554, 11.803, 11.389], [2.359, 1.011, 10.557], [13.148, 3.524, 5.534], [10.0, 3.297, 10.789], [3.692, 9.977, 0.577]], "Se": [[10.042, 12.893, 12.159], [8.315, 2.373, 4.786], [8.601, 9.113, 2.289], [10.868, 9.123, 2.952], [8.001, 11.798, 12.87], [13.504, 7.952, 4.551], [12.983, 1.569, 8.744], [6.115, 5.305, 0.306], [11.748, 9.041, 9.731], [9.23, 12.357, 4.239], [13.122, 3.307, 1.701], [11.578, 11.412, 13.111], [4.611, 12.36, 7.494], [0.829, 9.293, 12.329], [13.538, 4.638, 10.482], [12.685, 1.081, 12.283], [1.617, 8.401, 10.239], [13.679, 6.927, 0.897], [2.656, 3.731, 3.82], [0.376, 6.426, 7.608], [1.736, 13.315, 13.733], [5.329, 7.995, 11.35], [8.9, 6.915, 12.037], [10.488, 6.195, 8.312], [0.386, 0.38, 3.504], [3.608, 2.428, 2.082], [9.725, 1.085, 1.693], [5.284, 11.144, 3.435], [1.772, 10.138, 6.819], [3.293, 8.322, 3.157], [12.837, 13.66, 5.457], [7.05, 6.12, 4.025], [6.763, 12.186, 6.532], [5.164, 1.098, 3.146], [3.899, 6.087, 0.429], [10.26, 2.569, 3.402], [0.261, 10.457, 1.699], [5.605, 10.982, 1.143], [7.289, 8.483, 4.076], [6.502, 4.305, 10.455], [12.326, 5.458, 2.105], [10.556, 12.797, 2.287], [3.404, 6.909, 5.054], [6.635, 3.053, 3.326], [0.056, 11.904, 9.651], [9.587, 4.573, 6.884], [10.092, 9.113, 6.424], [3.298, 12.465, 3.416], [12.237, 6.094, 11.752], [3.68, 10.342, 8.211], [5.348, 1.102, 12.729], [1.006, 4.328, 6.824], [2.76, 5.155, 12.418]]}}, "run_times": ["a learned potential's quench at 0.5 K/ps in LAMMPS, 4 melts to a run, 4 runs (400 to 401 atoms): 4,035 to 5,575 s each on 4 vCPUs (AMD EPYC, Intel Xeon).", "a learned potential's quench of 6 small cells in LAMMPS (80 atoms): 322 s on 4 vCPUs (AMD EPYC).", "r²SCAN-D3 relaxation, 6 runs (80 to 82 atoms): 131 to 440 s each on 16 vCPUs (AMD EPYC, Intel Xeon).", "r²SCAN-D3 single point, 6 runs (80 to 82 atoms): 9 to 19 s each on 16 vCPUs (AMD EPYC, Intel Xeon).", "HSE06 single point, 6 runs (80 to 82 atoms): 40 to 72 s each on 16 vCPUs (AMD EPYC, Intel Xeon)."]}